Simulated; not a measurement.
{"reaction": "PtCl2(CO) + SiH2Cl2 → PtH(SiHCl2)Cl2(CO)", "what": "Oxidative addition in the gas: the metal inserts into the Si–H bond of SiH2Cl2.", "about": "One reaction of two uncharged molecules in the gas. The first is a precursor for atomic layer or chemical vapour deposition, a fragment of one or the product of its earlier exchanges, and the other a co-reactant, etchant, by-product or radical that it may meet. Such reactions run where doses overlap, and are only analogues of those on a surface. The reaction was listed by rule, so the same pair may react faster in another way, and its molecules may never have been made. Each is taken as a monomer, though some, such as BH3 and many of Al's, dimerise. Formulas show which atoms are joined, and no multiple bonds.", "method": {"program": "PySCF 2.15.1, in Gaussian basis sets with density fitting. Elements beyond Kr have scalar-relativistic core potentials, and lighter ones no relativity.", "search": "The learned potential OrbMol-v2 searched each molecule's shapes, conformers and spins. It sought the path from random guesses with the bonds half made, and by drawing the free molecules together, and followed each saddle down on both sides. Isomers of one complex are taken to interconvert freely.", "structures": "The lowest few forms of each molecule and the lowest path's saddles were relaxed in ωB97X-D3(BJ), in def2-TZVP with def2-SVP on C and H. So were that path's intermediates, and the reactants' complex and the deepest one where the potential binds them by over 34 kJ/mol, in one whole spin. That functional also gave the harmonic vibrations (by finite differences), the dipoles, the Mayer bond orders and the Hirshfeld charges, whose free atoms are spherical, spin-restricted Hartree–Fock ones.", "energies": "Single points on those structures in def2-TZVPD, with no counterpoise correction. ωB97M-V is the main method, and each molecule has the spin that is lowest in it. Open shells are unrestricted, and so is a singlet saddle, pair's complex or molecule with a partly filled d shell, where ωB97X-D3(BJ) finds that lower. Those states were tested for stability only in that functional, from which the others start. The d⁰ molecules of Cr, Ru and Os were tested too, unless a doubt says otherwise, but are taken as open shells only where all four functionals prefer that by 8 kJ/mol or more, since exact exchange favours it. Other singlet molecules are restricted and untested. r²SCAN has no exact exchange, and usually puts barriers too low. Spin–orbit coupling is left out, but for the levels of free O, OH and halogen atoms, which are from separate first-order PBE0 runs in our DFT code.", "CCSD(T)": "On restricted Hartree–Fock orbitals with a frozen core, in def2-TZVPP, plus MP2's change on going to def2-QZVPP. It isn't extrapolated to a complete basis. Transition metals' outer s and p shells, and the d shells of Ga to Br and In to I, are correlated in these valence bases with no counterpoise correction, which overbinds their saddles and complexes (by up to 26 kJ/mol, or 39%, in a few tests in MP2).", "thermal_terms": "Ideal gases at 1 bar, of rigid rotors with unscaled harmonic vibrations, each in one conformer. The entropy of modes under about 100 cm⁻¹ is damped by Grimme's formula. All the methods share these terms.", "rates": "Transition-state theory from the free reactants over each saddle, with Eckart's tunnelling. That is in series with their meeting, as hard spheres 5 Å across, and with the products' parting, by detailed balance with such a meeting (or for a single product, with its falling apart at kT/h). They're forward rates, in the limit of high pressure, with any complex in a steady state. An error of 10 kJ/mol changes one eightfold at 300 °C. The shared entropies' error can be tenfold too, and isn't in the spread."}, "known_errors": ["Against measurements on small molecules, ωB97M-V missed three of our five marks. Its reaction enthalpies are off by 7 kJ/mol on average (8%) in 27 cases with no transition metal, which passed, and by 20 (24%) in 14 with one, which missed. Its 16 rates of abstraction are off threefold on average, which passed. Its 12 other rates are off twentyfold, and their changes between like cases by 106%, which missed. The worst are its only two of transition metals: Ti(NMe2)4 with NH3 is ten million times too slow, for no known reason, and Fe(CO)4 with H2, which changes spin, 20,000 times too fast. Its 20 activation energies are off by 7 kJ/mol (42%), which missed. In that order CCSD(T), which lacks that Ti case, is off by 6%, 16%, elevenfold, eightfold and 21%. Four more cases have no calculated rate. Nearly all the rates are of silanes and germanes, and none is of Mo, W, Ru, Rh or Ir, nor of an exchange between centres, a silylation, an addition to an oxo or a transfer of O.", "In 47 random cases with a rate, most of them small, a separate search from other random starts gave one over ten times higher in 1 (2%), by 300,000 times, and over ten times lower in 2.", "DFT refines only the potential's lowest saddle for a stage, unless that fails. "], "molecules": {"PtCl2(CO)": {"spin": "singlet", "charges_e": ["Pt +0.41"], "dipole_D": 1.05, "symmetry_number": 2}, "SiH2Cl2": {"spin": "singlet", "reacting_bonds": ["Si–H 1.47 Å, order 0.94"], "charges_e": ["Si +0.35"], "dipole_D": 1.23, "symmetry_number": 2}, "PtH(SiHCl2)Cl2(CO)": {"spin": "singlet", "reacting_bonds": ["Pt–Si 2.33 Å, order 0.73", "Pt–H 1.58 Å, order 0.64"], "charges_e": ["Pt +0.34"], "dipole_D": 4.38, "symmetry_number": 1}}, "the_parted_bond_in_the_product": "Si–H 2.00 Å, order 0.25", "reaction_enthalpy_at_298_K_kJ_mol": {"ωB97M-V": -126.9, "PW6B95-D3(BJ)": -120.4, "PBE0-D3(BJ)": -129.9, "r²SCAN-D4": -131.8, "CCSD(T)": -133.1, "range": "12.7 kJ/mol, 10% of their mean size", "signs": "agree"}, "of_which_zero_point_kJ_mol": 5.5, "reaction_entropy_at_298_K_J_mol_K": -171.8, "ωB97M-V_reaction_free_energy_at_1_bar_kJ_mol": {"100 °C": -62.0, "200 °C": -44.0, "300 °C": -26.0, "400 °C": -8.1}, "paths": [{"whole_spin": "singlet", "tries": 64, "path": "The lowest found. A lower one may exist.", "stages": [{"no_barrier": "On the potential the free reactants can fall together into the product with no barrier. ωB97X-D3(BJ) single points at 21 places on that approach, from +1 to -123 kJ/mol over those molecules in their lowest spins, show none over 4 kJ/mol, though one between two of them wouldn't show, and that functional and basis tend to bind more than ωB97M-V does."}], "lowest_complexes_found": [{"what": "the reactants' complex", "enthalpy_over_the_free_reactants_at_298_K_kJ_mol": {"ωB97M-V": -90.8, "PW6B95-D3(BJ)": -83.7, "PBE0-D3(BJ)": -85.7, "r²SCAN-D4": -77.5, "range": "13.3 kJ/mol, 16% of their mean size", "signs": "agree"}, "entropy_at_298_K_J_mol_K": -166.4, "parting": ["Si–H 1.46 Å, order 0.95"], "forming": ["Pt–Si 3.62 Å, order 0.00", "Pt–H 3.93 Å, order 0.00"], "other_bonds_between_the_two": ["Pt–Cl 2.39 Å, order 0.42", "Cl–Si 2.96 Å, order 0.17"], "charge_on_the_first_reactants_atoms_e": -0.14}]}], "rates": {"no_saddle": "The methods enter only by the reaction's free energy, so their agreement says nothing of the rate's error.", "°C": [100, 200, 300, 400], "log10_rate_constant_cm3_per_molecule_and_s": {"hard spheres": [-9.6, -9.5, -9.5, -9.5]}, "ωB97M-V_log10_chance_per_collision": [0.0, 0.0, 0.0, 0.0], "ωB97M-V_limited_at_300_°C_by": "the reactants' meeting, so this is only a ceiling, and the need to line up can make the real rate far lower"}, "doubts": ["A single product has to lose its energy in collisions, so at a reactor's low pressure the rate can be far lower, or the product may fall apart in another way.", "Some of these results are doubtful; see the notes after them."], "notes_on_the_results": {"doubts": ["In ωB97X-D3(BJ) PtH(SiHCl2)Cl2(CO) has a singlet form at least 36 kJ/mol lower, in which a new Cl–Si bond has formed and a ligand has left the Pt, so it may not last."]}, "run_times": ["search over shapes, conformers and spins, with the learned potential OrbMol-v2, 3 runs (5 to 10 atoms): 13 to 55 s each on 4 vCPUs (AMD EPYC, Intel Xeon).", "ωB97X-D3(BJ) relaxations and vibrations, and single points in four functionals, in PySCF (5 atoms): 673 s on 16 vCPUs (AMD EPYC).", "ωB97X-D3(BJ) relaxations and vibrations, and single points in four functionals, in PySCF (5 atoms): 66 s on 4 vCPUs (AMD EPYC).", "ωB97X-D3(BJ) relaxations and vibrations, and single points in four functionals, in PySCF (10 atoms): 2,413 s on 8 vCPUs (AMD EPYC).", "search for a reaction's path, with the learned potential OrbMol-v2 (10 atoms): 173 s on 16 vCPUs (AMD EPYC).", "ωB97X-D3(BJ) single points along a path, in PySCF (10 atoms): 814 s on 8 vCPUs (AMD EPYC).", "ωB97X-D3(BJ) relaxation of a complex, its vibrations, and single points in four functionals, in PySCF (10 atoms): 1,199 s on 8 vCPUs (AMD EPYC).", "CCSD(T) in a triple-zeta basis, and MP2 in that and a quadruple-zeta one, in PySCF (5 atoms): 563 s on 8 vCPUs (AMD EPYC).", "CCSD(T) in a triple-zeta basis, and MP2 in that and a quadruple-zeta one, in PySCF (5 atoms): 63 s on 4 vCPUs (AMD EPYC).", "CCSD(T) in a triple-zeta basis, and MP2 in that and a quadruple-zeta one, in PySCF (10 atoms): 2,684 s on 16 vCPUs (AMD EPYC)."]}